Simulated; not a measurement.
{"series": "Adsorption of H2O on bare Al₂O₃", "what_changes": "its form and face", "about": "These values are gathered from the members' own records, and the series may have further members that aren't given here. A pair of members is compared in the methods that have both. The methods disagree on it if two put it in opposite orders, each by more than any stated margin, and it's otherwise too close to tell if one is within that margin. Signs are counted likewise. A percentage is null where the mean size is within the margin. Agreement between methods doesn't show that they're right.", "quantities": [{"quantity": "adsorption energy, in eV", "methods_and_checks": ["Plane-wave PAW DFT, with one adsorbate in a periodic slab's cell. A learned potential proposed the poses, r²SCAN+rVV10 relaxed the best, and the other functionals took its lowest structure, which they relaxed again on metals and left as it was elsewhere, so another form may be lower in them. Each value is for the lowest structure found in which the adsorbate stays whole, counted from the clean slab and the free adsorbate, and is negative for binding. A member that reacted in every start, or in effect in its lowest structure, is missing. Reactions weren't searched for and no barrier was calculated, so a member with no remark on a lower product may be only metastable too. Members can also differ in their cell, as each one's coverage shows, and unlike surfaces in their slab's thickness and in how fully they're ended."], "members": [{"member": "bare α-Al₂O₃(0001)", "note": "0.7 per nm²; O bonded to the surface's Al at 1.93 Å", "r²SCAN+rVV10": -1.43, "rev-vdW-DF2": -1.27, "RPBE-D3": -1.16, "HSE06-D3": -1.38, "ωB97M-V": -1.37}, {"member": "bare α-Al₂O₃(1-102)", "note": "0.8 per nm²; O bonded to the surface's Al at 1.92 Å, hydrogen-bonded", "r²SCAN+rVV10": -1.61, "rev-vdW-DF2": -1.49, "RPBE-D3": -1.36, "HSE06-D3": -1.52, "ωB97M-V": -1.54}, {"member": "bare amorphous Al₂O₃", "note": "0.9 per nm²; O bonded to the surface's Al at 1.99 Å, hydrogen-bonded; the search also met a lower product of a reaction, at -2.18 eV in r²SCAN+rVV10; its class is unchecked against measurements. ", "rev-vdW-DF2": -1.19, "RPBE-D3": -1.12, "HSE06-D3": -1.24, "ωB97M-V": -1.31}]}]}